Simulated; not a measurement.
{"formula": "Y2SeF4", "space_group": "R-3m", "property": "band gap", "method": {"name": "HSE06, without phonons or spin–orbit coupling, but for the values that name the coupling", "program": "dft", "known_error": "In our tests on crystals other than halides to which it gave 4 to 6 eV, HSE06 missed 14 measured band gaps by 0.4 eV on average, nearly always too narrow, and 28 edges of absorption by as much, either way."}, "notes": ["The change that spin–orbit coupling makes to the gap is from HSE06 made self-consistent with it.", "Coordinates of k are in the reciprocal axes of the conventional cell."], "values": {"band_gap_eV": 4.26, "gap_type": "direct", "valence_top_at": "zone-boundary point k = (0, 0, 1.5)", "conduction_bottom_at": "zone-boundary point k = (0, 0, 1.5)", "least_direct_gap_eV": 4.26, "band_gap_with_spin_orbit_eV": 4.12, "least_direct_gap_with_spin_orbit_eV": 4.12}, "structure": {"cell": {"a": 3.949, "c": 22.262}, "sites": [["Y", "6c", 0, 0, 0.2418], ["Se", "3a", 0, 0, 0], ["F", "6c", 0, 0, 0.1401], ["F", "6c", 0, 0, 0.4315]], "relaxed_in": "r²SCAN", "starting_structure": "a guess, made by putting other elements into another crystal's structure, and relaxing or resizing it with learned potentials"}, "ground_state": {"method": "r²SCAN", "program": "dft", "energy_above_hull_meV_per_atom": 22, "band_gap_eV": 3.76, "magnetic_order": "none"}, "notes_on_the_results": {"notes": ["The valence bands are as high at Γ, to within 0.01 eV."]}, "run_times": {"this_property": ["HSE06 single point with band energies (7 atoms, 50 k-points, bands at 1 k-point): 8 s on 16 vCPUs (AMD EPYC).", "r²SCAN+SOC single point with band energies (7 atoms, 64 k-points, with a search for the band edges over many further k-points): 6 s on 16 vCPUs (AMD EPYC).", "HSE06+SOC single point (7 atoms, 50 k-points): 25 s on 16 vCPUs (AMD EPYC).", "Together these used 10 vCPU-minutes."]}}